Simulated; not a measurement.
{"subject": "Segregation of Zr to the Σ11 (113)[1-10] symmetric tilt boundary of Rh (fcc)", "series": ["Guests at the Σ11 (113)[1-10] symmetric tilt boundary of Rh (fcc), in which the guest changes", "Zr at the grain boundaries of Rh (fcc), in which the boundary changes", "Zr at the Σ11 (113)[1-10] symmetric tilt boundary of fcc metals, in which the host changes"], "method": "Plane-wave PAW r²SCAN, at a cutoff of 450 eV, with no spin–orbit coupling, zero-point energy or entropy. The periodic cell has 168 sites and one guest for every 0.84 nm² of the boundary, 8.9 Å from its images. Its size is fixed, and its second boundary, whose atoms are held, is 13.9 Å away. The learned potential PET-MAD proposed forms at the boundary from 19 starts. r²SCAN relaxed 4 of those forms, mostly the likeliest to be lowest. The perfect crystal, in a cell of 108 sites, was searched likewise. The starts had the guest both on sites and in holes, and an atom that it replaces goes to the perfect crystal. A guest beside a vacancy wasn't tried, and a large one may lie lower there. Relaxations ran to 0.015 eV/Å, looser than the program's default, on 5 k-points with a Gaussian smearing of 0.25 eV. Each energy is a single point on 24 k-points, at a smearing of 0.15 eV, with a search for lower electronic states, extrapolated to no smearing. In those the program solves a few k-points and interpolates to the rest, which isn't its default, and the search's trials take a coarser mesh. The other cells' meshes are about as dense. The other methods are such single points on r²SCAN's lowest structures, scaled to their own volume of Rh: PBEsol (360 eV, lengths × 0.9943) and RPBE (360 eV, lengths × 1.0142). Neighbours are an element's atoms up to 1.25 times as far as its nearest. A segregation energy is a form's energy less that of the guest's lowest form in the perfect crystal, so a negative one means that the boundary binds it. Whether the guest would dissolve or precipitate isn't tested.", "known_errors": "In our tests on 14 cases in metals, twice the area moved the lowest segregation energy by 0.04 eV on average (6% of the mean size, and at most 0.20 eV), and the change in the work of separation by 0.05 eV on average (5% of the mean size, and at most 0.39 eV). Harder searches on other potentials found a form over 0.05 eV lower, in the bulk or at the boundary, in none of 40 random cases, and on the faces in 1 of 40.", "lab_check": "This sort missed its lab check, of segregation energies in metals. Differences between guests' enthalpies in one metal were off by 0.43 eV, or 139% of their measured size. The median of three of our higher-energy boundaries stood for a polycrystal. Ours is the lowest site's energy at 0 K, while a measurement is made hot, and averages over many sites.", "clean_boundary": {"method": "r²SCAN", "crystal": "fcc", "sigma": 11, "disorientation_deg": 50.48, "energy_J_m2": 0.515, "excess_volume_A": 0.12, "work_of_separation_J_m2": 4.86, "roomiest_hole_radius_A": 2.05, "roomiest_hole_radius_in_the_bulk_A": 1.9, "repeat_in_coincidence_cells": 1, "found_by": "A search of 3,020 trials on interatomic potentials, ranked by the learned PET-MAD, varied the grains' slide, the boundary's number of atoms and its repeat, at the crystal's composition. r²SCAN relaxed the lowest candidates, and this is the lowest of those that ended soundly, or the simplest that ties with it."}, "in_the_perfect_crystal": [{"form": "in place of Rh", "r²SCAN": {"site_without_the_guest": {"neighbours": "12 Rh at a mean 2.69 Å", "Voronoi_volume_A3": 13.7}, "guest_to_neighbours_A": {"Rh": [2.72, 2.72, 2.72, 2.72, 2.72, 2.72, 2.72, 2.72, 2.72, 2.72, 2.72, 2.72]}, "guest_Voronoi_volume_A3": 14.2, "largest_move_of_the_host_A": 0.04, "guest_Bader_charge_e": 1.73}}], "at_the_boundary": [{"form": "in place of Rh, on the plane (the roomiest site)", "such_places_per_nm2": 8.35, "r²SCAN": {"site_without_the_guest": {"neighbours": "12 Rh at a mean 2.73 Å", "Voronoi_volume_A3": 14.5}, "guest_to_neighbours_A": {"Rh": [2.71, 2.71, 2.74, 2.74, 2.74, 2.74, 2.74, 2.74, 2.83, 2.83, 2.83, 2.83]}, "guest_Voronoi_volume_A3": 15.1, "largest_move_of_the_host_A": 0.06, "guest_Bader_charge_e": 1.75, "segregation_energy_eV": -0.28}}, {"form": "in place of Rh, 1.3 Å from the plane", "such_places_per_nm2": 16.7, "r²SCAN": {"site_without_the_guest": {"neighbours": "11 Rh at a mean 2.67 Å", "Voronoi_volume_A3": 14.1}, "guest_to_neighbours_A": {"Rh": [2.52, 2.71, 2.71, 2.72, 2.73, 2.73, 2.75, 2.75, 2.76, 2.76, 2.76]}, "guest_Voronoi_volume_A3": 14.9, "largest_move_of_the_host_A": 0.1, "guest_Bader_charge_e": 1.72, "segregation_energy_eV": -0.16}}, {"form": "in place of Rh, 2.3 Å from the plane", "such_places_per_nm2": 16.7, "r²SCAN": {"site_without_the_guest": {"neighbours": "12 Rh at a mean 2.69 Å", "Voronoi_volume_A3": 13.8}, "guest_to_neighbours_A": {"Rh": [2.68, 2.68, 2.68, 2.72, 2.72, 2.74, 2.74, 2.75, 2.75, 2.75, 2.77, 2.77]}, "guest_Voronoi_volume_A3": 14.4, "largest_move_of_the_host_A": 0.07, "guest_Bader_charge_e": 1.72, "segregation_energy_eV": -0.01}}, {"form": "in place of Rh, 3.5 Å from the plane (the tightest site)", "such_places_per_nm2": 16.7, "r²SCAN": {"site_without_the_guest": {"neighbours": "12 Rh at a mean 2.68 Å", "Voronoi_volume_A3": 13.6}, "guest_to_neighbours_A": {"Rh": [2.69, 2.69, 2.72, 2.72, 2.72, 2.72, 2.72, 2.73, 2.73, 2.73, 2.73, 2.73]}, "guest_Voronoi_volume_A3": 14.2, "largest_move_of_the_host_A": 0.07, "guest_Bader_charge_e": 1.72, "segregation_energy_eV": 0.04}}], "lowest_form": {"segregation_energy_eV": {"r²SCAN": -0.28, "PBEsol": -0.32, "RPBE": -0.26}, "agreement": "The methods agree on the sign. In r²SCAN, PBEsol and RPBE the boundary binds the guest. They span 0.06 eV, or 19% of the largest."}, "cohesion": {"method": "The cell is parted at the weakest cut that was found for the clean boundary (others may be as weak) by 13 Å of vacuum, with a dipole correction, and relaxed. The change in the work of separation is the guest's energy on the faces less that in its lowest form at the boundary (Rice and Wang's measure), so a positive one strengthens it and a negative one embrittles it. This is ideal brittle parting, with no plasticity, and it matters only as far as the guest gathers there. r²SCAN relaxed 3 of the potential's forms on the faces.", "lab_check": "This sort passed its lab check, of the sign of a guest's effect on cohesion in metals. Most of those measurements are loose, and the size of the change is unchecked.", "with_the_guest_in_its_lowest_form_on_or_just_under_either_face": {"form": "in place of Rh, 0.7 Å beneath the outermost plane of a face, though open to the vacuum", "r²SCAN": {"site_without_the_guest": {"neighbours": "10 Rh at a mean 2.68 Å"}, "guest_to_neighbours_A": {"Rh": [2.64, 2.64, 2.65, 2.74, 2.74, 2.81, 2.81, 2.84, 2.93, 2.93]}, "largest_move_of_the_host_A": 0.15, "guest_Bader_charge_e": 1.73, "change_in_work_function_eV": -0.09, "segregation_energy_eV": -0.52}, "change_in_work_of_separation_eV_per_guest": {"r²SCAN": -0.23, "PBEsol": -0.26, "RPBE": -0.14}, "at_this_coverage": {"r²SCAN": {"J_m2": -0.04, "percent_of_the_clean_work": -0.9}}, "agreement": "The methods agree on the sign. In r²SCAN, PBEsol and RPBE it lowers the work of separation of the boundary. They span 0.12 eV, or 46% of the largest."}, "with_the_guest_left_where_that_cut_finds_it": {"form": "in place of Rh, 0.2 Å beyond the outermost plane of a face", "r²SCAN": {"site_without_the_guest": {"neighbours": "7 Rh at a mean 2.63 Å"}, "guest_to_neighbours_A": {"Rh": [2.59, 2.67, 2.68, 2.75, 2.75, 2.78, 2.78]}, "largest_move_of_the_host_A": 0.08, "guest_Bader_charge_e": 1.59, "change_in_work_function_eV": -0.41, "segregation_energy_eV": -0.31}, "change_in_work_of_separation_eV_per_guest": {"r²SCAN": -0.03, "PBEsol": -0.17, "RPBE": 0.14}, "at_this_coverage": {"r²SCAN": {"J_m2": -0.01, "percent_of_the_clean_work": -0.1}}, "agreement": "The methods disagree on the sign. In PBEsol it lowers the work of this parting, which isn't the easiest. In RPBE it raises the work of this parting, which isn't the easiest. In r²SCAN the value is within 0.05 eV of zero. They span 0.31 eV, or 182% of the largest."}}, "structure": {"about": "The lowest form at the boundary, relaxed in r²SCAN, in Å, from the guest outwards. The boundary is normal to z.", "cell": [[9.406, 4.457, 0.0], [0.0, 8.913, 0.0], [0.0, 0.0, 27.75]], "atoms": "Zr 0.00 0.00 0.00; Rh 0.00 -2.38 -1.29; Rh 0.00 -2.38 1.29; Rh 2.74 0.11 0.00; Rh -2.74 0.12 0.00; Rh -1.36 -0.31 2.36; Rh -1.36 -0.32 -2.36; Rh 1.36 -0.32 2.36; Rh 1.36 -0.32 -2.36; Rh -1.34 2.14 -1.27; Rh -1.34 2.14 1.27; Rh 1.34 2.14 1.27; Rh 1.34 2.14 -1.27; Rh -2.67 -2.32 -1.27; Rh -2.67 -2.32 1.27; Rh 2.67 -2.32 1.27; Rh 2.67 -2.32 -1.27; Rh 0.00 1.69 3.51; Rh 0.00 1.69 -3.51; Rh -1.35 -4.37 0.00; Rh -4.03 -0.30 2.33; Rh -4.03 -0.31 -2.33; Rh -1.34 -2.75 3.52; Rh -1.34 -2.75 -3.52; Rh 1.35 -2.75 3.52; Rh 1.35 -2.75 -3.52; Rh 4.03 -0.30 2.33; Rh 4.03 -0.31 -2.33; Rh 0.00 -0.72 -4.66; Rh 0.00 -0.72 4.66; Rh 0.00 4.10 -2.36; Rh 0.00 4.10 2.36; Rh -4.03 2.13 -1.27; Rh 4.03 2.13 1.27; Rh -4.03 2.13 1.27; Rh 4.03 2.13 -1.27; Rh 1.34 4.54 0.00; Rh -2.69 1.71 -3.51; Rh -2.69 1.71 3.51; Rh 2.69 1.71 3.51; Rh 2.69 1.71 -3.51; Rh -2.70 -0.72 -4.68; Rh -2.70 -0.72 4.69; Rh 2.71 -0.72 -4.68; Rh 2.71 -0.72 4.69; Rh 2.70 4.17 -2.35; Rh 2.70 4.17 2.35; Rh -3.99 -4.36 0.00; Rh -2.70 -4.74 2.35; Rh -2.70 -4.74 -2.35; Rh -4.03 -2.75 3.51; Rh -4.03 -2.75 -3.51; Rh 3.99 4.55 0.00; Rh -1.34 1.30 -5.80; Rh -1.34 1.30 5.80; Rh 1.35 1.30 -5.80; Rh 1.35 1.30 5.80; Rh -1.35 3.73 4.66; Rh -1.35 3.74 -4.66; Rh 1.35 3.73 4.66; Rh 1.35 3.74 -4.66; Rh 0.00 -3.15 -5.80; Rh 0.00 -3.15 5.80; Rh -2.68 -3.15 -5.81; Rh -2.68 -3.15 5.81; Rh 2.69 -3.15 5.81; Rh 2.69 -3.15 -5.81; Rh -1.34 -1.13 -6.95; Rh -1.34 -1.13 6.95; Rh 1.34 -1.13 -6.95; Rh 1.34 -1.13 6.95; Rh -4.03 1.31 -5.80; Rh -4.03 1.31 5.80; Rh 4.04 1.31 -5.80; Rh 4.04 1.31 5.80; Rh 4.03 3.74 4.66; Rh 4.03 3.74 -4.66; Rh 0.00 3.33 -6.95; Rh 0.00 3.33 6.95; Rh -4.03 -5.18 -4.65; Rh -4.03 -5.18 4.66; Rh -4.03 -1.13 -6.95; Rh -4.03 -1.13 6.95; Rh 4.03 -1.13 -6.95; Rh 4.03 -1.13 6.95; Rh 0.00 0.90 -8.09; Rh 0.00 0.89 8.09; Rh 2.69 3.33 -6.95; Rh 2.69 3.33 6.95; Rh 4.03 6.17 3.51; Rh 4.03 6.17 -3.51; Rh -2.69 0.90 -8.09; Rh 2.69 0.90 -8.09; Rh -2.69 0.90 8.09; Rh 2.69 0.90 8.09; Rh -1.34 -3.56 -8.09; Rh 1.34 -3.56 -8.09; Rh -1.34 -3.56 8.09; Rh 1.34 -3.56 8.09; Rh -2.68 -5.58 -6.95; Rh -2.69 -5.58 6.95; Rh 0.00 -1.54 -9.24; Rh 0.00 -1.54 9.24; Rh -4.03 -3.56 -8.09; Rh -4.03 -3.56 8.09; Rh -2.69 -1.54 -9.24; Rh -2.69 -1.54 9.24; Rh 2.69 -1.54 -9.24; Rh 2.69 -1.54 9.24; Rh -1.34 2.92 -9.23; Rh -1.34 2.92 9.23; Rh 1.35 2.92 -9.23; Rh 1.35 2.92 9.23; Rh -1.34 0.50 -10.37; Rh 1.35 0.50 -10.37; Rh -1.34 0.50 10.37; Rh 1.35 0.50 10.37; Rh 4.04 2.92 -9.23; Rh 4.04 2.92 9.23; Rh 4.03 5.35 -8.09; Rh 4.03 5.35 8.09; Rh 0.00 -3.96 -10.37; Rh 0.00 -3.96 10.37; Rh -4.03 0.50 -10.37; Rh -4.03 0.50 10.37; Rh 4.03 0.50 -10.37; Rh 4.03 0.50 10.37; Rh -2.69 -3.96 -10.37; Rh -2.69 -3.96 10.37; Rh -4.03 -5.99 9.23; Rh -4.03 -5.99 -9.23; Rh -1.34 -1.94 -11.55; Rh 1.35 -1.94 -11.55; Rh -1.34 -1.94 11.55; Rh 1.35 -1.94 11.55; Rh 2.69 4.95 -10.37; Rh 2.69 4.95 10.37; Rh 0.00 2.52 -11.55; Rh 0.00 2.51 11.55; Rh -2.68 2.52 -11.55; Rh 2.69 2.52 -11.55; Rh -2.68 2.51 11.56; Rh 2.69 2.51 11.56; Rh -4.03 -1.94 -11.55; Rh 4.03 -1.94 -11.55; Rh -4.03 -1.94 11.55; Rh 4.03 -1.94 11.55; Rh 0.00 0.08 -12.61; Rh 0.00 0.08 12.61; Rh -2.68 0.08 -12.61; Rh -2.68 0.08 12.61; Rh 2.69 0.08 -12.61; Rh 2.69 0.08 12.61; Rh -1.34 -4.38 -12.61; Rh -1.34 -4.38 12.61; Rh 1.35 4.53 -12.61; Rh 1.35 4.53 12.61; Rh -4.03 -4.38 -12.61; Rh -4.03 -4.38 12.61; Rh 4.04 4.53 -12.61; Rh 4.04 4.53 12.61; Rh 0.00 -2.35 -13.87; Rh -1.34 2.11 -13.87; Rh 1.35 2.10 -13.87; Rh -2.68 -2.35 -13.87; Rh 2.69 -2.35 -13.87; Rh -4.03 2.10 -13.87; Rh 4.04 2.10 -13.87"}, "run_times": ["relaxations with the learned potential PET-MAD, which propose the guest's sites, 3 runs (108 to 168 atoms): 130 to 286 s each on 16 vCPUs (AMD EPYC, Intel Xeon).", "r²SCAN relaxation, 3 runs (108 to 109 atoms): 100 to 554 s each on 8 vCPUs (AMD EPYC).", "r²SCAN single point, with a search for lower electronic states, in the DFT code, 2 runs (108 to 168 atoms): 33 to 257 s each on one H200.", "r²SCAN single point, with a search for lower electronic states, in the DFT code, 5 runs (108 to 168 atoms): 517 to 4,441 s each on 16 vCPUs (AMD EPYC, Intel Xeon).", "PBEsol stresses of the perfect crystal, for its lattice, in the DFT code (1 atoms): 6 s on 16 vCPUs (AMD EPYC).", "PBEsol single point, with a search for lower electronic states, in the DFT code, 2 runs (108 atoms): 144 to 209 s each on 8 vCPUs (AMD EPYC).", "RPBE stresses of the perfect crystal, for its lattice, in the DFT code (1 atoms): 5 s on 16 vCPUs (AMD EPYC).", "RPBE single point, with a search for lower electronic states, in the DFT code, 2 runs (108 atoms): 247 to 941 s each on 8 vCPUs (AMD EPYC, Intel Xeon).", "r²SCAN relaxation, 2 runs (168 atoms): 15 to 20 s each on one H200.", "r²SCAN relaxation, 5 runs (168 atoms): 189 to 563 s each on 16 vCPUs (AMD EPYC, Intel Xeon).", "r²SCAN single point, with a search for lower electronic states, in the DFT code, 3 runs (168 atoms): 72 to 322 s each on one H100.", "PBEsol single point, with a search for lower electronic states, in the DFT code, 4 runs (168 atoms): 33 to 44 s each on one H100.", "RPBE single point, with a search for lower electronic states, in the DFT code, 5 runs (168 atoms): 42 to 52 s each on one H100.", "r²SCAN relaxation, 4 runs (168 atoms): 18 to 24 s each on one H100.", "PBEsol single point, with a search for lower electronic states, in the DFT code (168 atoms): 37 s on one H200."]}